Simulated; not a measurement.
{"material": "I4/mmm Li₂CN₂(100) on P312 SrGeTeO₆(11-22)", "family": "junctions of semiconductors and insulators", "design": {"substrate": "SrGeTeO6", "film": "Li2CN2", "fit": 1}, "method": "One abrupt interface between two stoichiometric slabs in vacuum, at 0 K, with the film strained to the substrate. Indices are on the axes of each space group's standard setting. Each crystal was relaxed beforehand in r²SCAN+rVV10 in VASP. The learned potential PET-MAD ranked its faces and endings, and with D3 chose the arrangement, and but for magnetic metals and some other magnets set the film's thinning and inner displacements and each slab's far face, which DFT holds as they are. r²SCAN+rVV10 in our DFT code (PAW, 480 eV, dipole correction) relaxed up to 6 Å on each side of the interface, and the same atoms of each slab alone, for up to three pairs of endings. The values are those of the pair with the highest work of separation less the cost of its two cuts, which is the potential's less what the bare slabs gain in DFT. Band edges are those of the unstrained bulk crystals in HSE06, plus any spin–orbit shift from r²SCAN in VASP, lined up by the atoms' potentials in each slab's middle, and followed to the interface along any field there.", "check_against_measurements": {"summary": "The valence offsets were compared with published measurements on 103 pairs, whatever face was measured, and the conduction offsets on 40, many of them derived from measured gaps. They were 0.91 and 0.93 eV off (root mean square). Half of the valence offsets were within 0.38 eV, but 19 missed by over 1 eV, and the worst by 3.9 eV. Sorted afterwards, those with a face that is said to be made neutral by a partly filled plane, or with a warning of a field, did no better than predicting no change, and those with a gap of over 6 eV were about 1.2 eV off. The work and the dipole are unchecked. About a fifth of the library was added after this comparison: most of its magnets, ordered alloys and semimetals, every crystal of over 24 atoms, and those with Pr, Nd or a noble gas.", "properties": {"valence offset": {"bar": "missed, with a mean error in a change of 0.92 eV, against a bar of 0.35 and 1.76 for predicting no change", "least_change_taken_as_resolved": "0.95 eV"}, "conduction offset": {"bar": "missed, with a mean error in a change of 0.70 eV, against a bar of 0.35 and 1.42 for predicting no change", "least_change_taken_as_resolved": "0.95 eV"}}}, "known_limit": "Our DFT code often warns that a k-mesh, which is shifted off Γ, lacks the crystal's symmetry. For 107 bulk crystals with that warning, the HSE06 gaps were within 0.1 eV of VASP's. Its effect on the slabs is untested.", "warnings": ["Nothing tests how far the two crystals would react in time, or whether this interface could be grown. Other faces, endings or oxygen contents can give very different values."], "caution": "Some of these results are doubtful; see the notes after them.", "substrate": {"formula": "SrGeTeO6", "space_group": "P312", "lattice_lengths_A": [5.067, 5.067, 5.397], "face": "(11-22)", "cells_in_the_ending": 1, "outer_planes_before_relaxing": "O, O₂ at 0.8 Å, SrGeTe at 1.2 Å, O₃ at 1.7 Å (the cut goes through a plane of O₃, and leaves it partly filled, with O)", "on_the_relaxed_bare_face": "each element's outermost atom lies at a depth of 0.0 Å for O, 1.1 Å for Sr, 1.2 Å for Te and 1.3 Å for Ge", "hse06_gap_eV": 5.25, "r2scan_rvv10_gap_without_spin_orbit_coupling_eV": 4.07, "spin_orbit_coupling_included": true, "bare_ionisation_energy_eV": 8.59, "bare_electron_affinity_eV": 3.34}, "film": {"formula": "Li2CN2", "space_group": "I4/mmm", "lattice_lengths_A": [3.635, 3.635, 8.727], "face": "(100)", "cells_in_the_ending": 1, "outer_planes_before_relaxing": "Li₂CN₂, Li₂CN₂ at 1.8 Å", "on_the_relaxed_bare_face": "each element's outermost atom lies at a depth of 0.0 Å for C, 0.0 Å for N and 0.0 Å for Li", "note": "The lattice lengths are the unstrained crystal's, and the bare levels the strained film's.", "hse06_gap_eV": 4.92, "r2scan_rvv10_gap_without_spin_orbit_coupling_eV": 3.94, "spin_orbit_coupling_included": false, "bare_ionisation_energy_eV": 5.62, "bare_electron_affinity_eV": 0.7}, "fit": "2 cells of Li₂CN₂(100) on 1 of SrGeTeO₆(11-22), with [010] along [11-2-3], in 65.0 Å² and 190 atoms; the film is strained by +1.8% and +0.6% in the plane and −1.3% along its normal", "values": {"valence_offset_eV": 2.93, "conduction_offset_eV": 2.6, "work_of_separation_J_per_m2": 0.96, "shortest_distance_across_A": 1.83, "interface_dipole_eV": -0.04, "alignment": "staggered (type II), with the lower conduction edge in SrGeTeO₆ and the higher valence edge in Li₂CN₂"}, "standard_errors": {}, "definitions": {"valence_offset_eV": "The film's valence edge less the substrate's.", "conduction_offset_eV": "The film's conduction edge less the substrate's.", "work_of_separation_J_per_m2": "The energy to part the interface into two relaxed slabs, with the film still strained.", "shortest_distance_across_A": "The shortest distance between an atom of the substrate and one of the film.", "interface_dipole_eV": "How far joining raises the film's levels against the substrate's, from where a common vacuum level puts them."}, "search": ["the learned potential PET-MAD, with D3's dispersion, relaxed 32 placings, and has a work of separation of 0.99 J/m² for this one", "SrGeTeO₆ ends, before relaxing and in one cell of its face, in O, O₂ at 0.8 Å, SrGeTe at 1.2 Å, O₃ at 1.7 Å (the cut goes through a plane of O₃, and leaves it partly filled, with O)", "Li₂CN₂ ends, before relaxing and in one cell of its face, in Li₂CN₂, Li₂CN₂ at 1.8 Å"], "other_endings": [], "bonding": "shortest distance across 1.83 Å (Li–O, the film's atom first); contacts within 1.17 times their covalent radii and 0.7 Å of both atoms' shortest: Li–O 6.2 per nm² at 1.83–2.06 Å, N–Te 1.5 per nm² at 2.10 Å", "structure": {"cell_A": [[7.403, 0.0, 0.0], [0.0, 8.777, 0.0], [0.0, 0.0, 50.4]], "symbols": "O O O Sr Ge Te O O O O O O Sr Ge Te O O O O O O Sr Ge Te O O O O O O Sr Ge Te O O O O O O Sr Ge Te O O O O O O Sr Ge Te O O O O O O Sr Ge Te O O O O O O Sr Ge Te O O O O O O Sr Ge Te O O O O O O Sr Ge Te O O O Li Li C N N Li Li C N N Li Li C N N Li Li C N N Li Li C N N Li Li C N N Li Li C N N Li Li C N N Li Li C N N Li Li C N N Li Li C N N Li Li C N N Li Li C N N Li Li C N N Li Li C N N Li Li C N N Li Li C N N Li Li C N N Li Li C N N Li Li C N N", "substrate_atoms": 90, "positions_from_the_learned_potential_A": [[4.41, 4.32, 7.36], [6.33, 6.31, 8.01], [6.32, 2.38, 8.11], [0.63, 4.13, 8.49], [4.76, 2.91, 8.62], [4.67, 5.77, 8.58], [2.88, 2.71, 8.76], [2.76, 6.02, 8.76], [2.39, 8.75, 9.05], [5.09, 4.36, 9.8], [4.69, 1.59, 10.0], [4.62, 7.2, 9.9], [6.62, 0.05, 9.89], [2.75, 7.32, 10.21], [2.79, 1.43, 10.25], [0.9, 7.08, 10.58], [0.9, 1.76, 10.57], [0.68, 4.36, 10.89], [3.02, 8.73, 11.46], [2.89, 6.05, 11.62], [2.87, 2.72, 11.7], [4.68, 4.37, 12.21], [1.03, 2.92, 12.09], [1.02, 5.85, 12.07], [6.6, 2.76, 12.49], [6.56, 6.04, 12.52], [6.37, 8.76, 12.72], [1.4, 4.38, 13.26], [1.17, 1.68, 13.51], [1.15, 7.11, 13.53], [3.0, 8.78, 13.93], [6.7, 7.31, 13.93], [6.7, 1.46, 13.93], [4.85, 7.11, 14.33], [4.84, 1.68, 14.35], [4.6, 4.38, 14.6], [7.07, 8.76, 15.11], [6.83, 6.07, 15.36], [6.82, 2.72, 15.38], [1.27, 4.39, 15.78], [4.97, 2.93, 15.78], [4.97, 5.85, 15.78], [3.12, 2.72, 16.18], [3.1, 6.07, 16.19], [2.87, 8.76, 16.45], [5.34, 4.38, 16.95], [5.1, 1.68, 17.21], [5.09, 7.11, 17.23], [6.94, 8.78, 17.63], [3.24, 7.31, 17.63], [3.24, 1.46, 17.63], [1.38, 7.11, 18.03], [1.37, 1.68, 18.04], [1.13, 4.38, 18.3], [3.6, 8.76, 18.8], [3.37, 6.07, 19.06], [3.35, 2.72, 19.07], [5.2, 4.39, 19.47], [1.5, 2.93, 19.47], [1.5, 5.85, 19.47], [7.05, 2.72, 19.87], [7.04, 6.07, 19.89], [6.8, 8.76, 20.14], [1.84, 4.37, 20.69], [1.64, 1.67, 20.91], [1.61, 7.13, 20.93], [3.51, 8.77, 21.22], [7.18, 7.32, 21.3], [7.17, 1.47, 21.33], [5.34, 7.1, 21.71], [5.31, 1.64, 21.83], [5.16, 4.29, 21.98], [0.13, 8.74, 22.49], [7.31, 6.12, 22.82], [7.31, 2.7, 22.83], [1.68, 4.41, 23.25], [5.47, 2.88, 23.27], [5.43, 5.79, 23.13], [3.62, 2.83, 23.67], [3.55, 6.03, 23.41], [3.38, 0.02, 23.65], [5.82, 4.36, 24.39], [5.53, 1.6, 24.71], [5.39, 6.97, 24.74], [0.15, 8.5, 24.85], [3.52, 7.36, 24.77], [3.57, 1.43, 25.01], [1.94, 6.89, 25.26], [1.73, 1.57, 25.23], [3.91, 8.66, 26.11], [0.01, 1.37, 43.03], [0.02, 6.22, 43.02], [1.87, 8.18, 43.04], [1.87, 0.63, 43.03], [1.87, 6.95, 43.03], [1.86, 5.95, 41.29], [1.87, 1.64, 41.29], [0.01, 3.79, 41.31], [0.01, 5.02, 41.31], [0.02, 2.56, 41.31], [0.01, 1.57, 39.49], [0.01, 6.02, 39.5], [1.86, 8.18, 39.48], [1.86, 0.63, 39.48], [1.86, 6.96, 39.48], [1.86, 5.97, 37.69], [1.87, 1.63, 37.69], [0.01, 3.8, 37.69], [0.01, 5.02, 37.69], [0.01, 2.58, 37.69], [0.01, 1.58, 35.9], [0.01, 6.02, 35.9], [1.86, 8.19, 35.9], [1.86, 0.63, 35.9], [1.86, 6.96, 35.9], [1.86, 5.97, 34.1], [1.87, 1.63, 34.1], [0.01, 3.8, 34.1], [0.01, 5.02, 34.1], [0.01, 2.58, 34.1], [0.01, 1.58, 32.31], [0.01, 6.02, 32.31], [1.86, 8.19, 32.31], [1.86, 0.63, 32.31], [1.86, 6.96, 32.31], [1.87, 5.98, 30.45], [1.86, 1.67, 30.5], [0.02, 3.83, 30.56], [0.03, 5.06, 30.51], [0.02, 2.6, 30.62], [7.38, 1.61, 28.85], [7.36, 6.13, 28.66], [1.87, 8.24, 28.7], [1.81, 0.69, 28.69], [1.92, 7.02, 28.71], [1.84, 6.02, 26.87], [1.65, 1.93, 27.07], [0.0, 3.97, 27.13], [3.77, 5.01, 26.9], [7.33, 2.77, 27.31], [3.72, 1.37, 43.03], [3.72, 6.22, 43.02], [5.57, 8.18, 43.04], [5.57, 0.63, 43.03], [5.57, 6.95, 43.03], [5.56, 5.95, 41.29], [5.57, 1.64, 41.29], [3.72, 3.79, 41.31], [3.71, 5.02, 41.31], [3.72, 2.56, 41.31], [3.71, 1.57, 39.49], [3.72, 6.02, 39.5], [5.57, 8.18, 39.48], [5.57, 0.63, 39.48], [5.57, 6.96, 39.48], [5.56, 5.97, 37.69], [5.57, 1.63, 37.69], [3.71, 3.8, 37.69], [3.71, 5.02, 37.69], [3.72, 2.58, 37.69], [3.71, 1.58, 35.9], [3.72, 6.02, 35.9], [5.56, 8.19, 35.9], [5.56, 0.63, 35.9], [5.57, 6.96, 35.9], [5.56, 5.97, 34.1], [5.57, 1.63, 34.1], [3.71, 3.8, 34.1], [3.71, 5.02, 34.1], [3.72, 2.58, 34.1], [3.71, 1.58, 32.31], [3.72, 6.02, 32.31], [5.56, 8.19, 32.31], [5.56, 0.63, 32.31], [5.57, 6.96, 32.31], [5.57, 5.97, 30.5], [5.55, 1.69, 30.51], [3.71, 3.81, 30.49], [3.72, 5.04, 30.49], [3.7, 2.58, 30.49], [3.72, 1.47, 28.65], [3.81, 6.14, 28.64], [5.57, 8.27, 28.79], [5.58, 0.73, 28.72], [5.57, 7.06, 28.85], [5.73, 5.47, 26.1], [5.72, 1.79, 26.96], [3.77, 3.82, 26.8], [0.07, 5.18, 26.94], [3.78, 2.55, 26.79]], "relaxed_positions_A": [[4.41, 4.32, 7.36], [6.33, 6.31, 8.01], [6.32, 2.38, 8.11], [0.63, 4.13, 8.49], [4.76, 2.91, 8.62], [4.67, 5.77, 8.58], [2.88, 2.71, 8.76], [2.76, 6.02, 8.76], [2.39, 8.75, 9.05], [5.09, 4.36, 9.8], [4.69, 1.59, 10.0], [4.62, 7.2, 9.9], [6.62, 0.05, 9.89], [2.75, 7.32, 10.21], [2.79, 1.43, 10.25], [0.9, 7.08, 10.58], [0.9, 1.76, 10.57], [0.68, 4.36, 10.89], [3.02, 8.73, 11.46], [2.89, 6.05, 11.62], [2.87, 2.72, 11.7], [4.68, 4.37, 12.21], [1.03, 2.92, 12.09], [1.02, 5.85, 12.07], [6.6, 2.76, 12.49], [6.56, 6.04, 12.52], [6.37, 8.76, 12.72], [1.4, 4.38, 13.26], [1.17, 1.68, 13.51], [1.15, 7.11, 13.53], [3.0, 8.78, 13.93], [6.7, 7.31, 13.93], [6.7, 1.46, 13.93], [4.85, 7.11, 14.33], [4.84, 1.68, 14.35], [4.6, 4.38, 14.6], [7.07, 8.76, 15.11], [6.83, 6.07, 15.36], [6.82, 2.72, 15.38], [1.27, 4.39, 15.78], [4.97, 2.93, 15.78], [4.97, 5.85, 15.78], [3.12, 2.72, 16.18], [3.1, 6.07, 16.19], [2.87, 8.76, 16.45], [5.34, 4.38, 16.95], [5.1, 1.68, 17.21], [5.09, 7.11, 17.23], [6.94, 8.78, 17.63], [3.24, 7.31, 17.63], [3.24, 1.46, 17.63], [1.38, 7.11, 18.03], [1.37, 1.68, 18.04], [1.13, 4.38, 18.3], [3.6, 8.76, 18.8], [3.37, 6.07, 19.06], [3.35, 2.72, 19.07], [5.2, 4.39, 19.47], [1.5, 2.93, 19.47], [1.5, 5.85, 19.47], [7.05, 2.72, 19.87], [7.04, 6.07, 19.89], [6.8, 8.76, 20.14], [1.85, 4.37, 20.68], [1.64, 1.67, 20.89], [1.61, 7.13, 20.91], [3.51, 8.77, 21.22], [7.18, 7.32, 21.3], [7.18, 1.47, 21.33], [5.35, 7.1, 21.7], [5.32, 1.65, 21.8], [5.17, 4.3, 21.96], [0.14, 8.75, 22.49], [7.3, 6.12, 22.8], [7.31, 2.71, 22.81], [1.63, 4.44, 23.41], [5.47, 2.89, 23.25], [5.42, 5.79, 23.11], [3.62, 2.84, 23.65], [3.55, 6.04, 23.37], [3.38, 0.04, 23.62], [5.82, 4.38, 24.36], [5.53, 1.61, 24.67], [5.39, 6.97, 24.7], [0.11, 8.52, 24.88], [3.52, 7.38, 24.74], [3.58, 1.44, 24.98], [1.94, 6.89, 25.21], [1.75, 1.59, 25.21], [3.91, 8.67, 26.07], [0.04, 1.32, 42.97], [0.04, 6.18, 42.96], [1.89, 8.13, 42.97], [1.89, 0.58, 42.96], [1.89, 6.9, 42.97], [1.89, 5.91, 41.23], [1.89, 1.59, 41.23], [0.04, 3.75, 41.25], [0.04, 4.97, 41.25], [0.04, 2.52, 41.25], [0.04, 1.53, 39.43], [0.04, 5.97, 39.43], [1.89, 8.14, 39.42], [1.89, 0.59, 39.42], [1.89, 6.91, 39.42], [1.89, 5.92, 37.63], [1.89, 1.59, 37.63], [0.04, 3.75, 37.63], [0.04, 4.98, 37.63], [0.04, 2.53, 37.63], [0.04, 1.53, 35.84], [0.04, 5.97, 35.84], [1.89, 8.14, 35.84], [1.89, 0.59, 35.84], [1.89, 6.92, 35.84], [1.89, 5.92, 34.04], [1.89, 1.59, 34.04], [0.04, 3.75, 34.04], [0.04, 4.98, 34.04], [0.04, 2.53, 34.04], [0.04, 1.53, 32.25], [0.04, 5.97, 32.25], [1.89, 8.14, 32.25], [1.89, 0.59, 32.25], [1.89, 6.92, 32.25], [1.9, 5.96, 30.42], [1.89, 1.64, 30.48], [0.04, 3.8, 30.49], [0.05, 5.03, 30.42], [0.04, 2.58, 30.57], [7.4, 1.58, 28.83], [7.4, 6.06, 28.62], [1.88, 8.22, 28.65], [1.83, 0.67, 28.65], [1.93, 6.99, 28.65], [1.87, 6.04, 26.83], [1.67, 1.92, 27.06], [0.03, 3.94, 27.06], [3.77, 5.0, 26.82], [7.33, 2.74, 27.28], [3.74, 1.32, 42.97], [3.74, 6.18, 42.96], [5.6, 8.13, 42.97], [5.6, 0.58, 42.96], [5.6, 6.9, 42.97], [5.59, 5.91, 41.23], [5.6, 1.59, 41.23], [3.74, 3.75, 41.25], [3.74, 4.97, 41.25], [3.74, 2.52, 41.25], [3.74, 1.53, 39.43], [3.74, 5.97, 39.43], [5.59, 8.14, 39.42], [5.59, 0.59, 39.42], [5.59, 6.91, 39.42], [5.59, 5.92, 37.63], [5.59, 1.59, 37.63], [3.74, 3.75, 37.63], [3.74, 4.98, 37.63], [3.74, 2.53, 37.63], [3.74, 1.53, 35.84], [3.74, 5.97, 35.84], [5.59, 8.14, 35.84], [5.59, 0.59, 35.84], [5.59, 6.92, 35.84], [5.59, 5.92, 34.04], [5.59, 1.59, 34.04], [3.74, 3.75, 34.04], [3.74, 4.98, 34.04], [3.74, 2.53, 34.04], [3.74, 1.53, 32.25], [3.74, 5.97, 32.25], [5.59, 8.14, 32.25], [5.59, 0.59, 32.25], [5.59, 6.92, 32.25], [5.6, 5.94, 30.45], [5.58, 1.64, 30.48], [3.74, 3.77, 30.41], [3.75, 5.0, 30.41], [3.73, 2.54, 30.42], [3.74, 1.42, 28.65], [3.82, 6.1, 28.62], [5.61, 8.21, 28.7], [5.63, 0.67, 28.66], [5.6, 7.0, 28.74], [5.73, 5.48, 26.09], [5.71, 1.79, 26.97], [3.78, 3.8, 26.75], [0.12, 5.15, 26.83], [3.8, 2.54, 26.75]], "largest_force_eV_per_A": 0.076}, "notes_on_the_results": {"warnings": ["SrGeTeO₆'s bare levels, and so the dipole, are those of its partly filled plane, and may be far from a real surface's. So may the line-up, where the crystals hardly bond."]}, "run_times": ["structure search with the learned potential PET-MAD and D3 (190 atoms): 560 s on 16 vCPUs (Intel Xeon).", "r²SCAN+rVV10 potentials and edges of a bulk crystal in our DFT code, 2 runs (5 to 9 atoms): 3 to 5 s each on 16 vCPUs (AMD EPYC).", "HSE06 band edges of a bulk crystal in our DFT code, 2 runs (5 to 9 atoms): 5 to 10 s each on 16 vCPUs (AMD EPYC).", "r²SCAN+rVV10 relaxation of a slab in our DFT code, 3 runs (90 to 190 atoms): 36 to 503 s each on 16 vCPUs (Intel Xeon).", "r²SCAN+rVV10 single point of a slab in our DFT code, 3 runs (90 to 190 atoms): 36 to 482 s each on 16 vCPUs (Intel Xeon)."]}